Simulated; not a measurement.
{"formula": "Ba3Eu2Si2N6", "space_group": "C2/c", "property": "magnetic ground state among collinear orders", "method": {"name": "r²SCAN", "program": "dft", "known_error": "On compounds whose moments are Eu's in our tests, it told rightly whether a magnet has a net moment or is an antiferromagnet in 40 of 65, gave a net moment to 25 of the 51 antiferromagnets, and gave moments to all 6 that have no magnetic order. Its competing phases and elements may have used any of our builds. Put on one zero, their energies agreed within 0.13 meV per atom in nine of ten, but about one magnetic run in fifty ended in another state."}, "notes": ["The moments are spins alone, and a site's is that within a sphere whose radius is about 0.4 of its atom's shortest bond.", "A label such as N1 counts that element's sites, in the structure's order.", "r²SCAN can make the volume of a compound of divalent Eu 5% too small.", "r²SCAN puts europium's filled 4f states too high, so the real gap may be much wider than r²SCAN's."], "caution": "Some of these results are doubtful; see the notes after them.", "values": {"magnetic_order": "ferromagnetic", "kind_of_order_is_decided_in_this_method": true, "net_moment_μB_per_formula_unit": 14.0, "magnetisation_T": 0.7, "site_moments_μB": {"Eu": 6.56, "N1": -0.04, "N2": -0.04}, "list_of_orders": [{"order": "parallel spins", "energy_meV_per_magnetic_atom": 0}, {"order": "spins opposed in none of the Eu–Eu pairs at 3.46 Å, none at 3.98 Å and all at 6.07 Å", "energy_meV_per_magnetic_atom": 1.4}, {"order": "spins opposed in none of the Eu–Eu pairs at 3.46 Å, half at 3.98 Å and none at 6.07 Å", "energy_meV_per_magnetic_atom": 11.7}, {"order": "spins opposed in half of the Eu–Eu pairs at 3.46 Å, 1/4 at 3.98 Å and half at 6.07 Å", "energy_meV_per_magnetic_atom": 13.2}, {"order": "spins opposed in all of the Eu–Eu pairs at 3.46 Å, none at 3.98 Å and none at 6.07 Å", "energy_meV_per_magnetic_atom": 14.4}]}, "structure": {"cell": {"a": 10.162, "b": 6.914, "c": 13.482, "beta": 101.71}, "sites": [["Ba", "4e", 0, 0.0962, 0.25], ["Ba", "8f", 0.0622, 0.2346, 0.9945], ["Eu", "8f", 0.1544, 0.4372, 0.7149], ["Si", "8f", 0.222, 0.3526, 0.4229], ["N", "8f", 0.0655, 0.4511, 0.3721], ["N", "8f", 0.1633, 0.0964, 0.654], ["N", "8f", 0.2135, 0.0939, 0.4454]], "relaxed_in": "r²SCAN", "starting_structure": "a guess, made by putting other elements into another crystal's structure, and relaxing or resizing it with learned potentials"}, "ground_state": {"method": "r²SCAN", "program": "dft", "energy_above_hull_meV_per_atom": 16}, "notes_on_the_results": {"notes": ["By their coarse meshes of k-points, the list's energies can be several meV off.", "This is the lowest state found from 13 collinear starts. The list's distances and energies, per Eu, are from rougher runs with fewer k-points, on the structure relaxed from parallel spins. With the full k-points, and relaxed only where that promised a gain, the best other state lies 1.4 meV per Eu higher. The list leaves out further states, from +14.6 up."]}}